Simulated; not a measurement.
{"formula": "FrLiLa2O4", "space_group": "Cmcm", "property": "effective masses", "method": {"name": "r²SCAN without spin–orbit coupling or phonons, as the bare bands' conductivity masses, averaged over each edge's carriers at 300 K", "program": "The DFT code and BoltzTraP2 26.3.1"}, "notes": ["A carrier's mass is the harmonic mean over directions.", "The distance to the next band is the least at one k-point, among the states within 0.1 eV of the edge.", "Spin–orbit coupling on its heavy atoms can change the masses markedly.", "Coordinates of k are in the reciprocal axes of the conventional cell.", "The remaining notes are on the crystal's structure and ground state.", "Nearly all the compounds of Fr from which the hull is built are copies of like elements' compounds, so a missing competing phase is likelier than usual.", "The gap in r²SCAN is typically 20 to 30% too narrow, by our tests."], "caution": "Some of these results are doubtful; see the notes after them.", "structure": {"cell": {"a": 3.752, "b": 12.697, "c": 12.139}, "sites": [["Fr", "4c", 0, 0.0989, 0.25], ["Li", "4c", 0, 0.8153, 0.25], ["La", "8f", 0, 0.3661, 0.0568], ["O", "4a", 0, 0, 0], ["O", "4c", 0, 0.3854, 0.25], ["O", "8f", 0, 0.2442, 0.5986]], "relaxed_in": "r²SCAN", "starting_structure": "a guess, made by putting other elements into another crystal's structure, with its cell estimated from like compounds, by learned potentials and a fit to DFT's volumes"}, "values": {"electron_mass_mₑ": 0.74, "electron_masses_by_direction_mₑ": {"along a": 0.41, "along b": 1.2, "along c": 1.4}, "electron_density_of_states_mass_mₑ": 0.84, "effective_density_of_conduction_states_at_300_K_per_cm3": 1.9e+19, "conduction_bottom_at": "zone-boundary point k = (0, 1, 0)", "distance_to_the_next_conduction_band_eV": 0.22, "hole_mass_mₑ": 4.9, "hole_masses_by_direction_mₑ": {"along c": 3.0, "along b": 5.5, "along a": 10}, "hole_density_of_states_mass_mₑ": 5.3, "effective_density_of_valence_states_at_300_K_per_cm3": 3.1e+20, "valence_top_at": "Γ", "distance_to_the_next_valence_band_eV": 0.0}, "ground_state": {"method": "r²SCAN", "program": "dft", "energy_above_hull_meV_per_atom": 0, "magnetic_order": "none"}, "notes_on_the_results": {"notes": ["A check of the slopes at some points suggests that the interpolation makes the holes about 11% too light."], "on_the_method": {"known_error": "We have no test on bands as narrow as its holes', whose masses depend strongly on the functional, and whose real carriers often hop as small polarons, while in our tests the electrons' masses of 12 semiconductors were 8% off HSE06's."}}, "run_times": {"this_property": ["r²SCAN single point with band energies, 6 runs (16 atoms, 40 k-points): from 15 s (bands at 50 k-points) to 20 s (bands at 320 k-points) on 16 vCPUs, summing to 1.7 min.", "BoltzTraP2, band interpolation and Boltzmann transport (16 atoms, 8 bands, 767 irreducible k-points): 21 s on 4 vCPUs (AMD EPYC).", "Together these used 29 vCPU-minutes."]}}